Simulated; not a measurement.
{"material": "Pnma PrScO₃(101) on Fm-3m CaS(100)", "family": "junctions of semiconductors and insulators", "design": {"substrate": "CaS", "film": "PrScO3", "fit": 1}, "method": "One abrupt interface between two stoichiometric slabs in vacuum, at 0 K, with the film strained to the substrate. Indices are on the axes of each space group's standard setting. Each crystal was relaxed beforehand in r²SCAN+rVV10 in VASP. The learned potential PET-MAD ranked its faces and endings, and with D3 chose the arrangement, and but for magnetic metals and some other magnets set the film's thinning and inner displacements and each slab's far face, which DFT holds as they are. r²SCAN+rVV10 in our DFT code (PAW, 480 eV, dipole correction) relaxed up to 6 Å on each side of the interface, and the same atoms of each slab alone, for up to three pairs of endings. The values are those of the pair with the highest work of separation less the cost of its two cuts, which is the potential's less what the bare slabs gain in DFT. Band edges are those of the unstrained bulk crystals in HSE06, plus any spin–orbit shift from r²SCAN in VASP, lined up by the atoms' potentials in each slab's middle, and followed to the interface along any field there.", "check_against_measurements": {"summary": "The valence offsets were compared with published measurements on 103 pairs, whatever face was measured, and the conduction offsets on 40, many of them derived from measured gaps. They were 0.91 and 0.93 eV off (root mean square). Half of the valence offsets were within 0.38 eV, but 19 missed by over 1 eV, and the worst by 3.9 eV. Sorted afterwards, those with a face that is said to be made neutral by a partly filled plane, or with a warning of a field, did no better than predicting no change, and those with a gap of over 6 eV were about 1.2 eV off. The work and the dipole are unchecked. About a fifth of the library was added after this comparison: most of its magnets, ordered alloys and semimetals, every crystal of over 24 atoms, and those with Pr, Nd or a noble gas.", "properties": {"valence offset": {"bar": "missed, with a mean error in a change of 0.92 eV, against a bar of 0.35 and 1.76 for predicting no change", "least_change_taken_as_resolved": "0.95 eV"}, "conduction offset": {"bar": "missed, with a mean error in a change of 0.70 eV, against a bar of 0.35 and 1.42 for predicting no change", "least_change_taken_as_resolved": "0.95 eV"}}}, "known_limit": "Our DFT code often warns that a k-mesh, which is shifted off Γ, lacks the crystal's symmetry. For 107 bulk crystals with that warning, the HSE06 gaps were within 0.1 eV of VASP's. Its effect on the slabs is untested.", "warnings": ["The 4f electrons of Pr are held in the core, as for a trivalent atom, by pslibrary's PAW files with an added f projector that was set by agreement with VASP.", "In real PrScO₃, 4f levels can lie inside this gap, which may then be narrower by over 1 eV, with a higher valence edge, and neither code has them.", "Nothing tests how far the two crystals would react in time, or whether this interface could be grown. Other faces, endings or oxygen contents can give very different values."], "caution": "Some of these results are doubtful; see the notes after them.", "substrate": {"formula": "CaS", "space_group": "Fm-3m", "lattice_lengths_A": [5.684, 5.684, 5.684], "face": "(100)", "cells_in_the_ending": 1, "outer_planes_before_relaxing": "CaS, CaS at 2.8 Å", "on_the_relaxed_bare_face": "each element's outermost atom lies at a depth of 0.0 Å for S and 0.1 Å for Ca", "hse06_gap_eV": 3.4, "r2scan_rvv10_gap_without_spin_orbit_coupling_eV": 2.75, "spin_orbit_coupling_included": false, "bare_ionisation_energy_eV": 5.45, "bare_electron_affinity_eV": 2.06}, "film": {"formula": "PrScO3", "space_group": "Pnma", "lattice_lengths_A": [5.805, 8.038, 5.608], "face": "(101)", "cells_in_the_ending": 1, "outer_planes_before_relaxing": "O, Pr₂O₄ at 1.4 Å, Pr₂ at 1.7 Å, O₄ at 3.1 Å (the cut goes through a plane of O₄, and leaves it partly filled, with O)", "on_the_relaxed_bare_face": "each element's outermost atom lies at a depth of 0.0 Å for O, 0.9 Å for Pr and 3.2 Å for Sc", "note": "The lattice lengths are the unstrained crystal's, and the bare levels the strained film's.", "hse06_gap_eV": 6.07, "r2scan_rvv10_gap_without_spin_orbit_coupling_eV": 4.87, "spin_orbit_coupling_included": true, "bare_ionisation_energy_eV": 6.27, "bare_electron_affinity_eV": 0.21}, "fit": "1 cell of PrScO₃(101) on 4 of CaS(100), with [10-1] along [011], in 64.6 Å² and 156 atoms; the film is strained by +0.0% and −0.4% in the plane and +0.2% along its normal", "values": {"valence_offset_eV": -1.97, "conduction_offset_eV": 0.7, "work_of_separation_J_per_m2": 1.51, "shortest_distance_across_A": 2.33, "interface_dipole_eV": -1.16, "alignment": "straddling (type I), with the lower conduction edge in CaS and the higher valence edge in CaS"}, "standard_errors": {"work_of_separation_J_per_m2": 0.01, "valence_offset_eV": 0.15, "conduction_offset_eV": 0.15, "interface_dipole_eV": 0.02, "shortest_distance_across_A": 0.01}, "definitions": {"valence_offset_eV": "The film's valence edge less the substrate's.", "conduction_offset_eV": "The film's conduction edge less the substrate's.", "work_of_separation_J_per_m2": "The energy to part the interface into two relaxed slabs, with the film still strained.", "shortest_distance_across_A": "The shortest distance between an atom of the substrate and one of the film.", "interface_dipole_eV": "How far joining raises the film's levels against the substrate's, from where a common vacuum level puts them.", "standard_errors": "Rough allowances for tied endings, a field in a slab, charge in r²SCAN's bands or a semimetal's gap on the k-mesh. They aren't statistical, and leave out the method's own error."}, "search": ["the learned potential PET-MAD, with D3's dispersion, relaxed 30 placings of 3 pairs of endings, and has a work of separation of 1.40 J/m² for this one", "CaS ends, before relaxing and in one cell of its face, in CaS, CaS at 2.8 Å", "PrScO₃ ends, before relaxing and in one cell of its face, in O, Pr₂O₄ at 1.4 Å, Pr₂ at 1.7 Å, O₄ at 3.1 Å (the cut goes through a plane of O₄, and leaves it partly filled, with O)", "the potential has no spin, and was given La in place of Pr"], "other_endings": ["in the same DFT with PrScO₃ ending in O₃, Sc₄O at 0.5 Å, O₃ at 0.9 Å, Pr₂O₄ at 2.3 Å (the cut goes through a plane of O₄, and leaves it partly filled, with O₃), which ranks 0.02 J/m² behind: valence offset −1.67 eV, conduction offset +1.00 eV, dipole −1.20 eV and work of separation 1.50 J/m², with a bare ionisation energy of 5.92 eV for PrScO₃ and O–Ca nearest across (its joined cell's furthest atom, of Ca, moved 0.45 Å)", "in the same DFT with PrScO₃ ending in Pr₂O₂, O₄ at 1.6 Å, Sc₄O at 2.1 Å, O₃ at 2.5 Å (the cut goes through a plane of Pr₄O₄, and leaves it partly filled, with Pr₂O₂), which ranks 0.48 J/m² behind: valence offset −0.89 eV, conduction offset +1.78 eV, dipole −0.60 eV and work of separation 1.07 J/m², with a bare ionisation energy of 5.74 eV for PrScO₃ and O–Ca nearest across (its joined cell's furthest atom, of O, moved 0.45 Å)", "another pair of endings ties with the first, in this ranking or in the potential's alone, so its values could have come first"], "bonding": "shortest distance across 2.33 Å (O–Ca, the film's atom first); contacts within 1.17 times their covalent radii and 0.7 Å of both atoms' shortest: O–Ca 9.3 per nm² at 2.33–2.58 Å, Pr–S 6.2 per nm² at 2.82–2.85 Å", "structure": {"cell_A": [[8.039, 0.0, 0.0], [0.0, 8.039, 0.0], [0.0, 0.0, 51.2]], "symbols": "Ca S Ca S Ca S Ca S Ca S Ca S Ca S Ca S Ca S Ca S Ca S Ca S Ca S Ca S Ca S Ca S Ca S Ca S Ca S Ca S Ca S Ca S Ca S Ca S Ca S Ca S Ca S Ca S O O O Sc Sc Sc Sc O O O O Pr Pr O O O O Pr Pr O O O O Sc Sc Sc Sc O O O O Pr Pr O O O O Pr Pr O O O O Sc Sc Sc Sc O O O O Pr Pr O O O O Pr Pr O O O O Sc Sc Sc Sc O O O O Pr Pr O O O O Pr Pr O O O O Sc Sc Sc Sc O O O O Pr Pr O O O O Pr Pr O", "substrate_atoms": 56, "positions_from_the_learned_potential_A": [[0.0, 8.04, 6.65], [2.01, 2.01, 6.57], [2.01, 2.01, 9.41], [0.0, 8.04, 9.44], [0.0, 0.0, 12.26], [2.01, 2.01, 12.26], [2.01, 2.01, 15.11], [0.0, 0.0, 15.11], [0.0, 0.0, 17.95], [2.01, 2.01, 17.95], [1.98, 2.01, 20.81], [0.0, 8.03, 20.83], [8.0, 7.85, 23.85], [1.96, 2.02, 23.74], [0.0, 4.02, 6.65], [2.01, 6.03, 6.57], [2.01, 6.03, 9.41], [0.0, 4.02, 9.44], [0.0, 4.02, 12.26], [2.01, 6.03, 12.26], [2.01, 6.03, 15.11], [0.0, 4.02, 15.11], [0.0, 4.02, 17.95], [2.01, 6.03, 17.95], [2.02, 6.03, 20.73], [0.0, 4.03, 20.83], [8.0, 4.21, 23.85], [2.21, 6.03, 23.42], [4.02, 8.04, 6.65], [6.03, 2.01, 6.57], [6.03, 2.01, 9.41], [4.02, 8.04, 9.44], [4.02, 0.0, 12.26], [6.03, 2.01, 12.26], [6.03, 2.01, 15.11], [4.02, 0.0, 15.11], [4.02, 0.0, 17.95], [6.03, 2.01, 17.95], [6.05, 2.01, 20.8], [4.01, 0.04, 20.77], [4.04, 0.02, 23.65], [6.02, 2.01, 23.64], [4.02, 4.02, 6.65], [6.03, 6.03, 6.57], [6.03, 6.03, 9.41], [4.02, 4.02, 9.44], [4.02, 4.02, 12.26], [6.03, 6.03, 12.26], [6.03, 6.03, 15.11], [4.02, 4.02, 15.11], [4.02, 4.02, 17.95], [6.03, 6.03, 17.95], [6.02, 6.03, 20.73], [4.02, 3.98, 20.77], [4.04, 4.01, 23.65], [5.88, 6.04, 23.43], [5.52, 7.88, 44.63], [5.52, 4.2, 44.59], [7.74, 2.02, 44.55], [3.59, 3.93, 44.35], [7.54, 4.04, 44.46], [7.53, 8.03, 44.46], [3.6, 0.1, 44.35], [7.58, 6.04, 43.92], [1.61, 7.82, 44.21], [1.61, 4.25, 44.23], [3.52, 2.02, 43.93], [5.61, 2.02, 42.59], [1.32, 2.02, 42.65], [3.8, 7.5, 42.5], [3.78, 4.55, 42.5], [7.26, 0.38, 42.46], [7.29, 3.65, 42.45], [1.58, 6.04, 42.49], [5.76, 6.02, 42.44], [7.82, 6.04, 40.96], [1.55, 0.46, 40.84], [1.55, 3.55, 40.8], [4.11, 2.01, 40.77], [7.6, 4.06, 40.42], [3.54, 4.06, 40.46], [3.54, 8.0, 40.47], [7.6, 8.02, 40.44], [2.98, 6.03, 40.17], [5.58, 7.65, 40.08], [5.57, 4.44, 40.12], [7.33, 2.01, 39.9], [1.45, 2.0, 38.71], [5.37, 2.0, 38.61], [0.01, 7.66, 38.45], [7.98, 4.5, 38.46], [3.18, 0.39, 38.44], [3.27, 3.56, 38.44], [5.86, 6.05, 38.29], [1.75, 6.06, 38.18], [3.91, 6.04, 36.99], [5.67, 0.4, 36.85], [5.69, 3.58, 36.81], [0.18, 2.03, 36.7], [3.68, 4.03, 36.43], [7.7, 4.03, 36.43], [7.7, 0.01, 36.43], [3.68, 0.01, 36.43], [7.18, 6.03, 36.15], [1.68, 7.64, 36.01], [1.67, 4.46, 36.04], [3.45, 2.01, 35.86], [5.61, 2.0, 34.67], [1.49, 2.0, 34.57], [4.17, 7.66, 34.41], [4.09, 4.5, 34.42], [7.34, 0.39, 34.4], [7.42, 3.56, 34.4], [1.98, 6.05, 34.25], [5.91, 6.06, 34.14], [0.03, 6.04, 32.95], [1.79, 0.4, 32.81], [1.8, 3.58, 32.77], [4.34, 2.03, 32.66], [7.84, 4.03, 32.39], [3.82, 4.03, 32.39], [3.81, 0.01, 32.39], [7.84, 0.01, 32.39], [3.3, 6.03, 32.11], [5.84, 7.64, 31.97], [5.83, 4.46, 32.0], [7.61, 2.01, 31.82], [1.74, 2.02, 30.62], [5.65, 2.01, 30.49], [0.23, 7.62, 30.39], [0.22, 4.45, 30.39], [3.51, 0.39, 30.34], [3.52, 3.63, 30.34], [6.04, 6.04, 30.24], [1.99, 6.04, 30.13], [4.17, 6.04, 28.7], [5.89, 0.42, 28.67], [5.89, 3.6, 28.66], [0.38, 2.02, 28.72], [3.89, 3.99, 28.27], [7.9, 4.02, 28.37], [7.9, 0.01, 28.37], [3.89, 0.03, 28.27], [7.41, 6.04, 28.23], [1.88, 7.68, 27.98], [1.88, 4.38, 27.97], [3.63, 2.01, 27.8], [5.86, 2.02, 26.51], [1.57, 2.01, 26.58], [4.24, 7.73, 26.14], [4.25, 4.33, 26.13], [7.69, 0.56, 26.34], [7.69, 3.47, 26.34], [2.11, 6.04, 26.27], [6.01, 6.03, 26.3], [0.09, 6.03, 25.35]], "relaxed_positions_A": [[0.0, 8.04, 6.65], [2.01, 2.01, 6.57], [2.01, 2.01, 9.41], [0.0, 8.04, 9.44], [0.0, 0.0, 12.26], [2.01, 2.01, 12.26], [2.01, 2.01, 15.11], [0.0, 0.0, 15.11], [0.0, 0.0, 17.95], [2.01, 2.01, 17.95], [1.98, 2.01, 20.81], [0.01, 8.04, 20.85], [8.02, 7.84, 23.88], [1.99, 2.01, 23.8], [0.0, 4.02, 6.65], [2.01, 6.03, 6.57], [2.01, 6.03, 9.41], [0.0, 4.02, 9.44], [0.0, 4.02, 12.26], [2.01, 6.03, 12.26], [2.01, 6.03, 15.11], [0.0, 4.02, 15.11], [0.0, 4.02, 17.95], [2.01, 6.03, 17.95], [2.02, 6.03, 20.73], [0.01, 4.03, 20.85], [8.02, 4.22, 23.89], [2.24, 6.03, 23.41], [4.02, 8.04, 6.65], [6.03, 2.01, 6.57], [6.03, 2.01, 9.41], [4.02, 8.04, 9.44], [4.02, 0.0, 12.26], [6.03, 2.01, 12.26], [6.03, 2.01, 15.11], [4.02, 0.0, 15.11], [4.02, 0.0, 17.95], [6.03, 2.01, 17.95], [6.06, 2.01, 20.8], [4.02, 0.04, 20.78], [4.06, 0.02, 23.65], [6.02, 2.01, 23.66], [4.02, 4.02, 6.65], [6.03, 6.03, 6.57], [6.03, 6.03, 9.41], [4.02, 4.02, 9.44], [4.02, 4.02, 12.26], [6.03, 6.03, 12.26], [6.03, 6.03, 15.11], [4.02, 4.02, 15.11], [4.02, 4.02, 17.95], [6.03, 6.03, 17.95], [6.03, 6.03, 20.73], [4.02, 3.98, 20.78], [4.06, 4.01, 23.65], [5.9, 6.03, 23.43], [5.47, 7.88, 44.59], [5.47, 4.19, 44.55], [7.69, 2.01, 44.51], [3.54, 3.92, 44.31], [7.49, 4.04, 44.42], [7.48, 8.03, 44.42], [3.55, 0.1, 44.3], [7.53, 6.03, 43.87], [1.56, 7.82, 44.17], [1.56, 4.25, 44.19], [3.47, 2.01, 43.89], [5.56, 2.02, 42.55], [1.27, 2.02, 42.61], [3.76, 7.5, 42.46], [3.73, 4.55, 42.46], [7.22, 0.37, 42.41], [7.24, 3.65, 42.41], [1.54, 6.04, 42.45], [5.72, 6.02, 42.4], [7.77, 6.04, 40.92], [1.5, 0.46, 40.8], [1.5, 3.54, 40.76], [4.06, 2.0, 40.73], [7.56, 4.05, 40.38], [3.5, 4.06, 40.42], [3.5, 7.99, 40.43], [7.56, 8.02, 40.39], [2.93, 6.03, 40.13], [5.53, 7.65, 40.04], [5.53, 4.44, 40.08], [7.29, 2.01, 39.86], [1.4, 2.0, 38.67], [5.33, 2.0, 38.57], [-0.04, 7.66, 38.41], [7.93, 4.5, 38.41], [3.14, 0.39, 38.4], [3.22, 3.55, 38.4], [5.81, 6.05, 38.25], [1.7, 6.05, 38.14], [3.86, 6.04, 36.95], [5.62, 0.4, 36.81], [5.64, 3.58, 36.77], [0.13, 2.02, 36.66], [3.63, 4.03, 36.38], [7.65, 4.02, 36.38], [7.65, 0.0, 36.39], [3.63, 0.0, 36.38], [7.13, 6.03, 36.11], [1.63, 7.64, 35.96], [1.62, 4.46, 36.0], [3.41, 2.01, 35.82], [5.56, 2.0, 34.63], [1.45, 2.0, 34.53], [4.12, 7.66, 34.37], [4.05, 4.5, 34.37], [7.29, 0.39, 34.36], [7.38, 3.55, 34.36], [1.93, 6.05, 34.21], [5.86, 6.05, 34.1], [-0.02, 6.04, 32.91], [1.74, 0.4, 32.77], [1.76, 3.58, 32.73], [4.29, 2.02, 32.62], [7.79, 4.03, 32.34], [3.77, 4.02, 32.34], [3.77, 0.0, 32.35], [7.79, 0.0, 32.35], [3.25, 6.03, 32.07], [5.79, 7.64, 31.92], [5.78, 4.46, 31.96], [7.56, 2.01, 31.78], [1.68, 2.02, 30.63], [5.58, 2.01, 30.47], [0.23, 7.61, 30.36], [0.22, 4.46, 30.36], [3.46, 0.41, 30.31], [3.47, 3.61, 30.3], [6.05, 6.03, 30.19], [1.99, 6.03, 30.05], [4.16, 6.03, 28.69], [5.88, 0.43, 28.67], [5.88, 3.6, 28.66], [0.36, 2.02, 28.71], [3.89, 3.98, 28.24], [7.88, 4.02, 28.35], [7.89, 0.01, 28.35], [3.88, 0.04, 28.24], [7.4, 6.03, 28.21], [1.87, 7.68, 27.93], [1.87, 4.39, 27.93], [3.63, 2.01, 27.75], [5.83, 2.01, 26.5], [1.53, 2.01, 26.59], [4.27, 7.71, 26.13], [4.27, 4.36, 26.13], [7.66, 0.54, 26.33], [7.66, 3.49, 26.33], [2.19, 6.03, 26.25], [6.02, 6.03, 26.28], [0.12, 6.03, 25.35]], "largest_force_eV_per_A": 0.077}, "notes_on_the_results": {"warnings": ["PrScO₃'s bare levels, and so the dipole, are those of its partly filled plane, and may be far from a real surface's. So may the line-up, where the crystals hardly bond."]}, "run_times": ["structure search with the learned potential PET-MAD and D3 (156 atoms): 273 s on 16 vCPUs (AMD EPYC).", "r²SCAN+rVV10 potentials and edges of a bulk crystal in our DFT code, 2 runs (2 to 20 atoms): 4 to 6 s each on 16 vCPUs (AMD EPYC).", "HSE06 band edges of a bulk crystal in our DFT code (2 atoms): 10 s on 16 vCPUs (Intel Xeon).", "HSE06 band edges of a bulk crystal in our DFT code (20 atoms): 122 s on 60 vCPUs (AMD EPYC).", "r²SCAN+rVV10 relaxation of a slab in our DFT code, 7 runs (56 to 156 atoms): 31 to 364 s each on 16 vCPUs (AMD EPYC, Intel Xeon).", "r²SCAN+rVV10 single point of a slab in our DFT code, 7 runs (56 to 156 atoms): 37 to 452 s each on 16 vCPUs (AMD EPYC, Intel Xeon)."]}